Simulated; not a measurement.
{"formula": "SrMn6Ge6", "space_group": "Cmmm", "property": "Bader charges", "method": {"name": "r²SCAN, with Bader's analysis of the density", "program": "our DFT code", "known_error": "In our tests on over 100 crystals, our DFT code's and VASP's mean charges of an element differed by 0.01 e in the median, and by about 0.3 e at most, in perchlorates, where our DFT code's match a calculation with all the electrons."}, "notes": ["Sites are numbered by element in the order of the structure's list, and are given only where an element's atoms differ by 0.05 e or more.", "A Bader charge is not an oxidation state: in a salt it's usually smaller, and in an alloy it also counts how the atoms share the space.", "Our own script averages the atoms' charges, and gives any maximum of the density on a bond between two like atoms of a non-metal or metalloid to those atoms.", "Electrons between the atoms, as in an electride, count as an atom's unless the density has a maximum there.", "The remaining notes are on the crystal's structure and ground state.", "r²SCAN can give a metal moments that are too large, or that the real one lacks, and can choose the wrong order.", "r²SCAN's large moments on Mn made several metals' volumes over 5% too large in our tests."], "caution": "The crystal's structure or ground state is in some doubt; see the notes after the results.", "values": {"mean_charges_e": {"Sr": 1.28, "Mn": 0.48, "Ge": -0.69}, "charges_of_unlike_sites_e": {"Ge1": -0.96, "Ge2": -0.57, "Ge3": -0.54}, "mean_basin_volumes_Å3": {"Sr": 16.7, "Mn": 13.2, "Ge": 20.8}}, "structure": {"cell": {"a": 5.556, "b": 9.629, "c": 8.237}, "sites": [["Sr", "2a", 0, 0, 0], ["Mn", "4l", 0, 0.5, 0.2659], ["Mn", "8m", 0.25, 0.25, 0.2521], ["Ge", "4i", 0, 0.3387, 0], ["Ge", "4j", 0, 0.3206, 0.5], ["Ge", "4k", 0, 0, 0.3507]], "relaxed_in": "r²SCAN", "starting_structure": "a guess, made by putting other elements into another crystal's structure, and relaxing or resizing it with learned potentials"}, "ground_state": {"method": "r²SCAN", "program": "our DFT code", "energy_above_hull_meV_per_atom": 128, "magnetic_order": "antiferromagnetic"}, "notes_on_the_results": {"notes": ["The remaining notes are on the crystal's structure and ground state.", "The crystal's relaxation began in space group P6/mmm with 13 atoms in the primitive cell, and didn't keep that symmetry.", "A non-collinear magnetic order, of which none was calculated, is likely to be lower."]}, "run_times": {"this_property": ["Our DFT code, r²SCAN single point with Bader charges (26 atoms, 300 k-points, spin-polarised): 2.5 min on 16 vCPUs (AMD EPYC)."]}}